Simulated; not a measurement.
{"property": "segregation of a dopant, solute or vacancy to a planar fault", "host": "Al3Sc", "host_structure": "L1₂", "fault": "coherent twin boundary on (1 1 1)", "guest": "Ga on a site of Sc", "series": ["Guests on sites of Sc at the coherent twin boundary on (1 1 1) in L1₂ Al3Sc"], "definition": "A segregation energy is that of the cell with the guest at a site, less that with it at the reference, 7.1 Å from the fault's middle. A negative one means that the fault binds the guest. The crystal is mirrored across the boundary.", "method": "r²SCAN in VASP 6.6.1, with plane waves and PAW, in a fixed periodic cell of 168 sites, in which the faults lie 16 Å apart and the guest 10.0 Å from its images. The learned potential PET-MAD, which knows no charge, relaxed 12 starts, with the guest or its neighbours pushed off each site. r²SCAN relaxed every atom, from each ideal site, with no shake to break a start's symmetry. It took the PAW files Sc_sv, Al and Ga_d, and our own optimiser moved the atoms. Any Bader charges are critic2's, on VASP's grid, and any moments are within the PAW spheres. The plane waves had a cutoff of 350 eV, with Gaussian smearing of 0.2 eV, and energies are taken to zero width. It was relaxed on 3×3×1 k-points, and its energy is on 7×7×2. Each final structure was run with and without spin, on the coarser mesh, and the lower state kept. PBEsol and RPBE repeated the main sites as single points on r²SCAN's structures, at 350 and 350 eV. The structures were scaled by 0.997 for PBEsol and 1.012 for RPBE, which brings the pure host to that functional's own volume. There is no spin–orbit coupling, and no vibration or temperature. Neighbours are listed out to 3.52 Å, or to 1.22 times the nearest one's distance if that is more. The clean fault's and the perfect crystal's values are from smaller cells, with their own meshes and cutoffs.", "known_errors": "These segregation energies haven't been checked against measurements. Wider or longer cells, or denser k-meshes, moved the energies of ten substitutional solutes in nonmagnetic elemental metals by 0.005 eV (5%) on average, and at most by 0.02. Larger cells weren't tried in compounds. A search with three times the starts and no symmetry changed one of 13 cases drawn at random, none of them an interstitial, by over 0.01 eV. That was Ni in TiN, by 0.06, which can leave its site in several directions. A metal's expansion is an estimate, corrected by the finer mesh's stress and a guessed stiffness, and can differ by 0.05 Å from its relaxed structure's. Any checks and tests that are quoted were made in another program, our DFT code, on like cells. On six nonmagnetic solutes in metals, the two programs' segregation energies differed on average by 0.005 eV (6%) in r²SCAN, and 0.006 (9%) in PBEsol and RPBE.", "segregation_energy_on_the_site_nearest_the_fault's_middle_eV": {"r2SCAN": -0.138, "PBEsol": -0.11, "RPBE": -0.092}, "agreement": "The methods agree on the sign. They span 0.046, or 41% of their mean size.", "lowest_site_near_the_fault": {"height_ang": -2.33, "segregation_energy_eV": {"r2SCAN": -0.171, "PBEsol": -0.183, "RPBE": -0.159}}, "sites": [{"height_ang": 0.0, "segregation_energy_eV": {"r2SCAN": -0.138, "PBEsol": -0.11, "RPBE": -0.092}, "r2SCAN": {"without_the_guest": {"neighbours_ang": "6 Al at 2.877, 6 Al at 2.891"}, "neighbours_ang": "6 Al at 2.824, 6 Al at 2.846", "move_off_the_site_ang": 0.0, "bader_charge_e": -0.5, "segregation_on_the_coarser_mesh_eV": -0.111}}, {"height_ang": -2.33, "segregation_energy_eV": {"r2SCAN": -0.171, "PBEsol": -0.183, "RPBE": -0.159}, "r2SCAN": {"without_the_guest": {"neighbours_ang": "6 Al at 2.889, 3 Al at 2.898, 3 Al at 2.913"}, "neighbours_ang": "3 Al at 2.804, 6 Al at 2.855, 3 Al at 2.911", "move_off_the_site_ang": 0.09, "bader_charge_e": -0.5, "segregation_on_the_coarser_mesh_eV": -0.181}}, {"height_ang": -4.69, "segregation_energy_eV": {"r2SCAN": 0.02}, "r2SCAN": {"without_the_guest": {"neighbours_ang": "3 Al at 2.878, 6 Al at 2.889, 3 Al at 2.896"}, "neighbours_ang": "3 Al at 2.840, 6 Al at 2.848, 3 Al at 2.858", "move_off_the_site_ang": 0.0, "bader_charge_e": -0.5, "segregation_on_the_coarser_mesh_eV": 0.031}}, {"height_ang": -7.06, "role": "the reference", "stands_at_eV": 0.0, "r2SCAN": {"without_the_guest": {"neighbours_ang": "9 Al at 2.888, 3 Al at 2.892"}, "neighbours_ang": "3 Al at 2.825, 6 Al at 2.849, 3 Al at 2.880", "move_off_the_site_ang": 0.05, "bader_charge_e": -0.5}}], "clean_fault_r2SCAN": {"energy_mJ_per_m2": 70.6, "expansion_along_the_normal_ang": -0.05, "volume_for_each_site_ang3": 17.01}, "perfect_crystal_r2SCAN": {"space_group": "Pm-3m (221)", "unstrained_cell_to_which_the_indices_refer": {"a_ang": 4.086, "b_ang": 4.086, "c_ang": 4.086, "alpha": 90.0, "beta": 90.0, "gamma": 90.0}, "bulk_modulus_at_fixed_shape_and_sites_GPa": 94}, "structures_r2SCAN": {"about": "The atoms are those nearest the guest, in Å from it, with z along the fault's normal.", "cell_ang": [[8.668, -5.004, 0.0], [0.0, 10.009, 0.0], [0.0, 0.0, 32.944]], "at_a_height_of_0.0_ang": ["Ga 0.000 0.000 0.000", "Al -1.421 -0.821 -2.298", "Al 0.000 1.641 -2.298", "Al 1.421 -0.821 -2.298", "Al 1.421 -0.821 2.298", "Al 0.000 1.641 2.298", "Al -1.421 -0.821 2.298", "Al 1.378 2.490 0.000", "Al 2.845 -0.051 0.000", "Al -1.467 -2.438 0.000", "Al 1.467 -2.438 0.000", "Al -2.845 -0.051 0.000", "Al -1.378 2.490 0.000", "Sc 2.926 1.689 -2.336", "Sc 2.926 1.689 2.336", "Sc 0.000 -3.378 -2.336", "Sc 0.000 -3.378 2.336", "Sc -2.926 1.689 -2.336", "Sc -2.926 1.689 2.336", "Al -4.217 -2.435 0.000", "Al 0.000 4.870 0.000", "Al 4.217 -2.435 0.000", "Al 1.450 0.837 -4.681", "Al 0.000 -1.674 -4.681", "Al -1.450 0.837 -4.681", "Al -1.450 0.837 4.681", "Al 0.000 -1.674 4.681", "Al 1.450 0.837 4.681", "Al 4.323 -0.821 -2.336", "Al -2.873 -3.334 -2.336"], "at_the_reference": ["Ga 0.000 0.000 0.000", "Al 1.431 0.826 2.292", "Al 0.000 -1.652 2.292", "Al -1.431 0.826 2.292", "Al 2.849 0.000 -0.043", "Al 1.425 2.467 -0.043", "Al 1.424 -2.467 -0.043", "Al -1.424 -2.467 -0.043", "Al -1.425 2.467 -0.043", "Al -2.849 0.000 -0.043", "Al -1.423 -0.821 -2.365", "Al 0.000 1.643 -2.365", "Al 1.423 -0.821 -2.365", "Sc -2.918 -1.684 2.334", "Sc 2.918 -1.684 2.334", "Sc 0.000 3.369 2.334", "Sc 2.919 1.685 -2.414", "Sc 0.000 -3.370 -2.414", "Sc -2.919 1.685 -2.414", "Al -1.449 -0.837 4.657", "Al 0.000 1.673 4.657", "Al 1.449 -0.837 4.657", "Al -1.453 -4.161 2.315", "Al -2.877 3.339 2.315", "Al 4.330 0.822 2.315", "Al -4.330 0.822 2.315", "Al 2.877 3.339 2.315", "Al 1.453 -4.161 2.315", "Al -4.333 -2.502 -0.044", "Al 0.000 5.003 -0.044"]}, "run_times": ["r²SCAN relaxation of the perfect crystal, in VASP (4 atoms): 449 s on 16 vCPUs (AMD EPYC).", "a search of a boundary's structures on the learned potential PET-MAD (56 atoms): 53 s on 16 vCPUs (AMD EPYC).", "r²SCAN relaxation of a fault, with single points of it and of the perfect crystal, in VASP (56 atoms): 11,438 s on 32 vCPUs (AMD EPYC).", "a search of a guest's sites and forms on the learned potential PET-MAD (168 atoms): 59 s on 16 vCPUs (AMD EPYC).", "r²SCAN runs of the wide cell without a guest, in VASP, 2 runs (168 atoms): 2,351 to 6,261 s each on 32 vCPUs (AMD EPYC).", "r²SCAN relaxation and single point of a guest at one site, in VASP, 4 runs (168 atoms): 7,772 to 16,934 s each on 32 vCPUs (AMD EPYC, Intel Xeon).", "PBEsol search for the perfect crystal's volume, in VASP (4 atoms): 79 s on 16 vCPUs (AMD EPYC).", "PBEsol single points on r²SCAN's structures, in VASP, 3 runs (168 atoms): 2,468 to 3,121 s each on 32 vCPUs (AMD EPYC, Intel Xeon).", "RPBE search for the perfect crystal's volume, in VASP (4 atoms): 104 s on 16 vCPUs (AMD EPYC).", "RPBE single points on r²SCAN's structures, in VASP, 3 runs (168 atoms): 2,696 to 4,255 s each on 32 vCPUs (AMD EPYC, Intel Xeon)."]}